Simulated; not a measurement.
{"reaction": "SiH2Cl2 + PH3 → PH2SiH2Cl + HCl", "what": "Protolysis in the gas: the PH2 of PH3 takes the place of Cl on Si, and that leaves with its H.", "about": "One reaction of two uncharged molecules in the gas. The first is a precursor for atomic layer or chemical vapour deposition, a fragment of one or the product of its earlier exchanges, and the other a co-reactant, etchant, by-product or radical that it may meet. Such reactions run where doses overlap, and are only analogues of those on a surface. The reaction was listed by rule, so the same pair may react faster in another way, and its molecules may never have been made. Each is taken as a monomer, though some, such as BH3 and many of Al's, dimerise. Formulas show which atoms are joined, and no multiple bonds.", "method": {"program": "PySCF 2.15.1, in Gaussian basis sets with density fitting. Elements beyond Kr have scalar-relativistic core potentials, and lighter ones no relativity.", "search": "The learned potential OrbMol-v2 searched each molecule's shapes, conformers and spins. It sought the path from random guesses with the bonds half made, and by drawing the free molecules together, and followed each saddle down on both sides. Isomers of one complex are taken to interconvert freely.", "structures": "The lowest few forms of each molecule and the lowest path's saddles were relaxed in ωB97X-D3(BJ), in def2-TZVP with def2-SVP on C and H. So were that path's intermediates, and the reactants' complex and the deepest one where the potential binds them by over 34 kJ/mol, in one whole spin. That functional also gave the harmonic vibrations (by finite differences), the dipoles, the Mayer bond orders and the Hirshfeld charges, whose free atoms are spherical, spin-restricted Hartree–Fock ones.", "energies": "Single points on those structures in def2-TZVPD, with no counterpoise correction. ωB97M-V is the main method, and each molecule has the spin that is lowest in it. Open shells are unrestricted, and so is a singlet saddle, pair's complex or molecule with a partly filled d shell, where ωB97X-D3(BJ) finds that lower. Those states were tested for stability only in that functional, from which the others start. The d⁰ molecules of Cr, Ru and Os were tested too, unless a doubt says otherwise, but are taken as open shells only where all four functionals prefer that by 8 kJ/mol or more, since exact exchange favours it. Other singlet molecules are restricted and untested. r²SCAN has no exact exchange, and usually puts barriers too low. Spin–orbit coupling is left out, but for the levels of free O, OH and halogen atoms, which are from separate first-order PBE0 runs in our DFT code.", "CCSD(T)": "On restricted Hartree–Fock orbitals with a frozen core, in def2-TZVPP, plus MP2's change on going to def2-QZVPP. It isn't extrapolated to a complete basis. Transition metals' outer s and p shells, and the d shells of Ga to Br and In to I, are correlated in these valence bases with no counterpoise correction, which overbinds their saddles and complexes (by up to 26 kJ/mol, or 39%, in a few tests in MP2).", "thermal_terms": "Ideal gases at 1 bar, of rigid rotors with unscaled harmonic vibrations, each in one conformer. The entropy of modes under about 100 cm⁻¹ is damped by Grimme's formula. All the methods share these terms.", "rates": "Transition-state theory from the free reactants over each saddle, with Eckart's tunnelling. That is in series with their meeting, as hard spheres 5 Å across, and with the products' parting, by detailed balance with such a meeting (or for a single product, with its falling apart at kT/h). They're forward rates, in the limit of high pressure, with any complex in a steady state. An error of 10 kJ/mol changes one eightfold at 300 °C. The shared entropies' error can be tenfold too, and isn't in the spread."}, "known_errors": ["Against measurements on small molecules, ωB97M-V missed three of our five marks. Its reaction enthalpies are off by 7 kJ/mol on average (8%) in 27 cases with no transition metal, which passed, and by 20 (24%) in 14 with one, which missed. Its 16 rates of abstraction are off threefold on average, which passed. Its 12 other rates are off twentyfold, and their changes between like cases by 106%, which missed. The worst are its only two of transition metals: Ti(NMe2)4 with NH3 is ten million times too slow, for no known reason, and Fe(CO)4 with H2, which changes spin, 20,000 times too fast. Its 20 activation energies are off by 7 kJ/mol (42%), which missed. In that order CCSD(T), which lacks that Ti case, is off by 6%, 16%, elevenfold, eightfold and 21%. Four more cases have no calculated rate. Nearly all the rates are of silanes and germanes, and none is of Mo, W, Ru, Rh or Ir, nor of an exchange between centres, a silylation, an addition to an oxo or a transfer of O.", "In 47 random cases with a rate, most of them small, a separate search from other random starts gave one over ten times higher in 1 (2%), by 300,000 times, and over ten times lower in 2.", "DFT refines only the potential's lowest saddle for a stage, unless that fails. "], "molecules": {"SiH2Cl2": {"spin": "singlet", "reacting_bonds": ["Si–Cl 2.04 Å, order 1.18"], "charges_e": ["Si +0.35"], "dipole_D": 1.23, "symmetry_number": 2}, "PH3": {"spin": "singlet", "reacting_bonds": ["H–P 1.42 Å, order 0.98"], "dipole_D": 0.72, "symmetry_number": 3}, "PH2SiH2Cl": {"spin": "singlet", "reacting_bonds": ["Si–P 2.23 Å, order 1.08"], "charges_e": ["Si +0.28"], "dipole_D": 0.68, "symmetry_number": 1}, "HCl": {"spin": "singlet", "reacting_bonds": ["H–Cl 1.28 Å, order 0.99"], "dipole_D": 1.26, "symmetry_number": 1}}, "reaction_enthalpy_at_298_K_kJ_mol": {"ωB97M-V": 75.4, "PW6B95-D3(BJ)": 72.5, "PBE0-D3(BJ)": 65.5, "r²SCAN-D4": 71.5, "CCSD(T)": 72.9, "range": "9.9 kJ/mol, 14% of their mean size", "signs": "agree"}, "of_which_zero_point_kJ_mol": -3.0, "reaction_entropy_at_298_K_J_mol_K": 1.1, "ωB97M-V_reaction_free_energy_at_1_bar_kJ_mol": {"100 °C": 75.0, "200 °C": 74.6, "300 °C": 74.0, "400 °C": 73.3}, "paths": [{"whole_spin": "singlet", "tries": 192, "path": "The lowest found. A lower one may exist.", "stages": [{"saddle_between": "the reactants' complex and the products' complex, by descents in DFT", "imaginary_mode_cm-1": "982i", "enthalpy_over_the_free_reactants_at_298_K_kJ_mol": {"ωB97M-V": 156.6, "PW6B95-D3(BJ)": 142.3, "PBE0-D3(BJ)": 124.9, "r²SCAN-D4": 126.9, "CCSD(T)": 158.6, "range": "33.7 kJ/mol, 24% of their mean size", "signs": "agree"}, "of_which_zero_point_kJ_mol": -0.2, "entropy_at_298_K_J_mol_K": -135.6, "parting": ["Si–Cl 2.88 Å, order 0.27", "H–P 1.53 Å, order 0.66"], "forming": ["Si–P 2.26 Å, order 0.89", "H–Cl 1.74 Å, order 0.31"], "other_bonds_between_the_two": ["Cl–P 2.88 Å, order 0.18"], "charge_on_the_first_reactants_atoms_e": -0.31, "structure_Å": "Cl 0.00 0.00 0.00; Si 0.33 -0.72 1.93; H 1.19 0.27 2.58; H 0.80 -2.10 1.76; Cl 0.27 -1.65 4.65; P -1.73 -0.63 2.84; H -2.57 0.32 2.22; H -2.36 -1.85 2.51; H -1.20 -0.79 4.27"}]}], "rates": {"°C": [100, 200, 300, 400], "log10_rate_constant_cm3_per_molecule_and_s": {"ωB97M-V": [-35.1, -30.4, -27.3, -25.1], "PW6B95-D3(BJ)": [-33.1, -28.9, -26.0, -23.9], "PBE0-D3(BJ)": [-30.7, -26.9, -24.4, -22.6], "r²SCAN-D4": [-31.0, -27.2, -24.6, -22.8], "CCSD(T)": [-35.4, -30.6, -27.5, -25.2], "range": [4.7, 3.7, 3.1, 2.6]}, "ωB97M-V_log10_chance_per_collision": [-25.8, -21.1, -18.0, -15.8], "ωB97M-V_limited_at_300_°C_by": "a saddle", "ωB97M-V_tunnelling_factor_at_the_highest_saddle": [2.0, 1.5, 1.3, 1.2]}, "run_times": ["search over shapes, conformers and spins, with the learned potential OrbMol-v2, 4 runs (2 to 7 atoms): 10 to 19 s each on 4 vCPUs (AMD EPYC, Intel Xeon).", "ωB97X-D3(BJ) relaxations and vibrations, and single points in four functionals, in PySCF, 4 runs (2 to 7 atoms): 8 to 207 s each on 4 vCPUs (AMD EPYC, Intel Xeon).", "search for a reaction's path, with the learned potential OrbMol-v2, 2 runs (9 atoms): 146 to 214 s each on 16 vCPUs (AMD EPYC).", "ωB97X-D3(BJ) saddle search and vibrations, and single points in four functionals, in PySCF (9 atoms): 780 s on 8 vCPUs (AMD EPYC).", "CCSD(T) in a triple-zeta basis, and MP2 in that and a quadruple-zeta one, in PySCF (9 atoms): 187 s on 8 vCPUs (AMD EPYC).", "CCSD(T) in a triple-zeta basis, and MP2 in that and a quadruple-zeta one, in PySCF, 4 runs (2 to 7 atoms): 4 to 119 s each on 4 vCPUs (AMD EPYC, Intel Xeon)."]}